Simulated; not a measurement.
{"property": "nucleation of a metal on a surface: a small cluster, flat against heaped", "metal": "Mo", "atoms": 3, "substrate": "α-cristobalite SiO₂(101) with 4.9 F per nm²", "series": ["Mo clusters on α-cristobalite SiO₂(101) with 4.9 F per nm², by the number of atoms", "Clusters of 3 atoms on α-cristobalite SiO₂(101) with 4.9 F per nm², by the metal", "Clusters of 3 Mo atoms, by the substrate"], "slab": "The slab was cut from the bulk crystal, with two sheets of tetrahedra. Its lowest layers are held at the bulk's places, and their cut bonds are capped with H. Its top was annealed with the learned potential PET-MAD-S 1.6, and r²SCAN+rVV10 then chose among several forms. Its cell has 104 atoms.", "method": "Plane-wave PAW DFT, with a dipole correction, a 2×2 k-mesh and 0.03 eV of Gaussian smearing, from which the energies are extrapolated to none. r²SCAN+rVV10 (cutoff 570 eV) chose the structures. PBEsol (510 eV) and rev-vdW-DF2 (510 eV) relaxed those again wherever they give a value, with no wider search. All are on r²SCAN+rVV10's lattice. In the DFT code each final energy had a search for lower electronic states with collinear spins, which doesn't try every magnetic order. There is no spin–orbit, zero-point or thermal term, and no vibrations were calculated. The free atom is in each method's lowest state, which needn't be the real atom's.", "search": "The learned potentials PET-MAD-S v1.6.0 and PET-OMat-S v1.0.0 (with D3) and a third one relaxed 370 random, grown and altered starts, and any that split or came within 4.3 Å of its periodic image was dropped. r²SCAN+rVV10 at 450 eV on a 1×1 k-mesh shifted off Γ began to relax 17 of their low structures, and went on with 6, of which 4 had the full settings. A potential also chose some of the relaxations' steps, but every structure here ends on DFT's own forces (at most 0.06 eV/Å, or 0.08 in the other relaxed methods).", "definitions": "A cluster is heaped if an atom sits on top of others, or stands over 1.2 Å above one and clearly further from the slab, so an upright one counts. Any other is called flat, and can be tilted, puckered or even three-dimensional. Either may be a saddle. One under which a bond of the slab has parted counts apart, as reacted. Reactions, alloying and defects weren't searched for. But for their difference, the energies are of the lower of flat and heaped, and a positive binding is a gain.", "known_errors": "This method missed our own marks against measurements. In r²SCAN+rVV10, dimers' binding on metals had a median error of 47% (0.09 eV; always guessing the measured median gives 34%), too strong in 6 of 14, with the right sign in 10 of 11 changes over 0.1 eV. Lone atoms' binding, nearly all on metals, had a median error of 26% (0.53 eV; always guessing the measured median gives 15%), too strong in 21 of 26, with the right sign in 48 of 62 changes over 0.1 eV. Whether the flat cluster of six is the lower gave the observed wetting in 50 of 59 pairs, and wrongly said 'wets' in 9 and 'does not wet' in 0, while guessing that metals alone are wetted gets 50. No nitride, silica or passivated face was among these. A search of twice the effort from another seed, on 25 random pairs of this sort, ended over 0.1 eV lower for 8 of 129 structures and as much higher for 1 (by at most 1.2 eV, or 11% of that one's binding against free atoms). It found 6 forms that the first hadn't, and missed 3. With a denser mesh (and a metal one layer thicker) or a wider sheet, the binding per atom of 12 clusters of four against free atoms moved by at most 0.09 eV (2%). Heaped less flat moved by at most 0.11 eV (10% of its mean size), but for one case whose new search missed the lowest heap, by 2.0 eV.", "doubts": ["Some of these results are doubtful; see the notes after them."], "note": "Its flat form's atoms differ in height by 1.1 Å, so that form isn't a level layer.", "energies_eV": {"heaped less flat, for the whole cluster (positive if flat is lower)": {"r²SCAN+rVV10": 0.93, "PBEsol": 0.99, "rev-vdW-DF2": 0.79}, "binding per atom, against lone adatoms": {"r²SCAN+rVV10": 1.66, "PBEsol": 2.86, "rev-vdW-DF2": 2.55}, "binding of the last atom, against a lone adatom": {"r²SCAN+rVV10": 2.44, "PBEsol": 3.93, "rev-vdW-DF2": 3.29}, "energy per atom over the bulk metal": {"r²SCAN+rVV10": 4.11, "PBEsol": 4.2, "rev-vdW-DF2": 4.01}, "binding per atom, against free atoms": {"r²SCAN+rVV10": 1.87, "PBEsol": 2.92, "rev-vdW-DF2": 2.75}}, "agreement_on_the_sign": {"heaped less flat, for the whole cluster (positive if flat is lower)": "all 3 methods agree", "binding per atom, against lone adatoms": "all 3 methods agree"}, "reacted_over_the_lowest_intact_in_r²SCAN+rVV10_eV": -1.15, "structures_in_r²SCAN+rVV10": {"surface_cell_ang": [[12.86, 0.0], [-2.05, 12.69]], "flat": {"shape": "planar", "raised_atoms": 0, "distances_between_neighbours_ang": [2.09, 2.35, 2.54], "each_atom's_nearest_in_the_slab_ang": ["O 2.24, Si 2.40", "F 2.59", "F 2.22"], "heights_over_the_clean_slab's_highest_atom_but_H_ang": [0.08, 0.79, 1.18], "largest_move_of_a_slab_atom_but_H_ang": 1.81, "bader_charge_e": 0.87, "atoms'_Hirshfeld_moments_muB": [1.3, -0.9, 1.5], "moment_of_the_cell_muB": 2.0, "highest_filled_and_lowest_empty_level_on_the_mesh_from_the_vacuum_eV": [-4.51, -3.22], "binding_within_the_cluster_lifted_off_and_frozen_eV": 4.03, "binding_of_that_frozen_cluster_to_the_slab_eV": 1.58, "distance_to_its_periodic_image_ang": 10.8, "atoms_from_its_middle_ang": ["Mo -0.91 -0.99 -0.60", "Mo -0.32 1.17 0.11", "Mo 1.23 -0.17 0.50"], "nearest_slab_atoms_ang": ["F 2.31 -0.54 -1.42", "O -0.99 -1.19 -2.83", "Si 0.80 -0.83 -2.28", "F 0.38 3.52 -0.74", "O -3.44 -1.16 -2.05", "Si -2.40 -0.50 -3.13", "F 4.32 0.58 -0.58"]}, "heaped": {"shape": "planar", "raised_atoms": 1, "distances_between_neighbours_ang": [2.12, 2.2, 2.43], "each_atom's_nearest_in_the_slab_ang": ["O 2.88, F 2.96", "F 4.00", "F 2.67"], "heights_over_the_clean_slab's_highest_atom_but_H_ang": [0.96, 3.0, 1.61], "largest_move_of_a_slab_atom_but_H_ang": 0.21, "bader_charge_e": 0.18, "atoms'_Hirshfeld_moments_muB": [-0.7, 2.0, 0.7], "moment_of_the_cell_muB": 2.0, "highest_filled_and_lowest_empty_level_on_the_mesh_from_the_vacuum_eV": [-3.54, -2.46], "binding_within_the_cluster_lifted_off_and_frozen_eV": 4.11, "binding_of_that_frozen_cluster_to_the_slab_eV": 0.57, "distance_to_its_periodic_image_ang": 10.9, "atoms_from_its_middle_ang": ["Mo 0.21 0.76 -0.90", "Mo -0.58 0.50 1.14", "Mo 0.37 -1.25 -0.25"], "nearest_slab_atoms_ang": ["F 0.68 -3.41 -1.80", "O -1.46 1.19 -3.21", "F 2.35 2.24 -2.31"]}, "reacted": {"shape": "planar", "distances_between_neighbours_ang": [2.18, 2.33, 2.34], "each_atom's_nearest_in_the_slab_ang": ["F 1.90", "O 2.49", "O 2.58"], "heights_over_the_clean_slab's_highest_atom_but_H_ang": [0.72, 0.58, 0.67], "slab_bonds_parted": {"F–Si": 1}, "largest_move_of_a_slab_atom_but_H_ang": 2.74, "bader_charge_e": 1.27, "atoms'_Hirshfeld_moments_muB": [0.0, -1.1, 1.1], "moment_of_the_cell_muB": 0.0, "highest_filled_and_lowest_empty_level_on_the_mesh_from_the_vacuum_eV": [-5.23, -3.92], "distance_to_its_periodic_image_ang": 10.6, "atoms_from_its_middle_ang": ["Mo 0.77 1.14 0.06", "Mo -1.28 0.05 -0.08", "Mo 0.51 -1.18 0.01"], "nearest_slab_atoms_ang": ["F 1.51 2.32 1.36", "Si 0.99 0.77 -2.38", "O -2.81 0.26 -2.04", "O 0.80 -2.77 -2.00", "O 1.96 -0.53 -2.81", "O -0.42 0.38 -3.24", "Si -1.87 1.04 -3.17", "F -4.37 -1.13 -0.65"]}}, "lone_adatom": {"binding_against_the_free_atom_eV": {"r²SCAN+rVV10": 0.21, "PBEsol": 0.06, "rev-vdW-DF2": 0.2}, "in_r²SCAN+rVV10": {"each_atom's_nearest_in_the_slab_ang": ["F 3.57"], "heights_over_the_clean_slab's_highest_atom_but_H_ang": [1.33], "largest_move_of_a_slab_atom_but_H_ang": 0.03, "bader_charge_e": 0.09, "atoms'_Hirshfeld_moments_muB": [5.8], "moment_of_the_cell_muB": 6.0, "highest_filled_and_lowest_empty_level_on_the_mesh_from_the_vacuum_eV": [-4.95, -2.34]}}, "free_atom's_unpaired_electrons": {"r²SCAN+rVV10": 6.0, "PBEsol": 6.0, "rev-vdW-DF2": 6.0, "HSE06+D3(BJ)": 6.0}, "bulk_metal_cohesive_energy_eV": {"r²SCAN+rVV10": 5.99, "PBEsol": 7.12, "rev-vdW-DF2": 6.76}, "clean_slab_in_r²SCAN+rVV10": {"band_edges_from_the_vacuum_on_a_2x2_mesh_through_Gamma_eV": [-9.39, -2.32]}, "other_runs": "Those of the lone adatom, the clean slab and the other references are in this pair's record of two atoms, and each smaller cluster's in its own.", "notes_on_the_results": {"doubts": ["With 1 and 3 Mo a reacted structure lies lower in r²SCAN+rVV10, so the intact ones that the energies use are only metastable.", "The program questioned the state or energy of the flat cluster in PBEsol (reoriented_spins) and the flat cluster in rev-vdW-DF2 (reoriented_spins)."]}, "run_times": ["relaxations with a learned potential, and not DFT, 4 runs (107 atoms): 1 to 22 s each on one shared H100.", "search for a cluster's structures on the learned potential PET-MAD-S v1.6.0 (107 atoms): 883 s on 8 vCPUs (AMD EPYC).", "search for a cluster's structures on the learned potential PET-OMat-S v1.0.0 (107 atoms): 741 s on 8 vCPUs (AMD EPYC).", "r²SCAN+rVV10 points of a first look at a cluster, in the DFT code, 13 runs (107 atoms): 254 to 526 s each on 8 vCPUs (AMD EPYC, Intel Xeon).", "r²SCAN+rVV10 points of a first look at a cluster (first steps chosen on PET-OMat-S v1.0.0, corrected to them), in the DFT code (107 atoms): 493 s on 8 vCPUs (AMD EPYC).", "r²SCAN+rVV10 points of a first look at a cluster (first steps chosen on PET-MAD-S v1.6.0, corrected to them), in the DFT code, 3 runs (107 atoms): 411 to 512 s each on 8 vCPUs (AMD EPYC, Intel Xeon).", "r²SCAN+rVV10 points that relax a cluster, in the DFT code, 6 runs (107 atoms): 247 to 1,198 s each on 8 vCPUs (AMD EPYC).", "r²SCAN+rVV10 points that relax a cluster, with the search for lower states, in the DFT code, 4 runs (107 atoms): 516 to 891 s each on 16 vCPUs (AMD EPYC, Intel Xeon).", "PBEsol points that relax a cluster, with the search for lower states, in the DFT code, 2 runs (107 atoms): 340 to 476 s each on 16 vCPUs (AMD EPYC).", "rev-vdW-DF2 points that relax a cluster, with the search for lower states, in the DFT code, 2 runs (107 atoms): 278 to 397 s each on 16 vCPUs (AMD EPYC).", "r²SCAN+rVV10 single points of a cluster lifted off its slab, with the search for lower states, in the DFT code, 2 runs (3 atoms): 207 to 219 s each on 8 vCPUs (AMD EPYC)."]}